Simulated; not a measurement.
{"material": "F-43m BN(100) on Fd-3m Ge(100)", "family": "junctions of semiconductors and insulators", "design": {"substrate": "Ge", "film": "BN F-43m", "fit": 1}, "method": "One abrupt interface between two stoichiometric slabs in vacuum, at 0 K, with the film strained to the substrate. Indices are on the axes of each space group's standard setting. Each crystal was relaxed beforehand in r²SCAN+rVV10 in VASP. The learned potential PET-MAD ranked its faces and endings, and with D3 chose the arrangement, and but for magnetic metals and some other magnets set the film's thinning and inner displacements and each slab's far face, which DFT holds as they are. r²SCAN+rVV10 in our DFT code (PAW, 480 eV, dipole correction) relaxed up to 6 Å on each side of the interface, and the same atoms of each slab alone, for up to three pairs of endings. The values are those of the pair with the highest work of separation less the cost of its two cuts, which is the potential's less what the bare slabs gain in DFT. Band edges are those of the unstrained bulk crystals in HSE06, plus any spin–orbit shift from r²SCAN in VASP, lined up by the atoms' potentials in each slab's middle, and followed to the interface along any field there.", "check_against_measurements": {"summary": "The valence offsets were compared with published measurements on 103 pairs, whatever face was measured, and the conduction offsets on 40, many of them derived from measured gaps. They were 0.91 and 0.93 eV off (root mean square). Half of the valence offsets were within 0.38 eV, but 19 missed by over 1 eV, and the worst by 3.9 eV. Sorted afterwards, those with a face that is said to be made neutral by a partly filled plane, or with a warning of a field, did no better than predicting no change, and those with a gap of over 6 eV were about 1.2 eV off. The work and the dipole are unchecked. About a fifth of the library was added after this comparison: most of its magnets, ordered alloys and semimetals, every crystal of over 24 atoms, and those with Pr, Nd or a noble gas.", "properties": {"valence offset": {"bar": "missed, with a mean error in a change of 0.92 eV, against a bar of 0.35 and 1.76 for predicting no change", "least_change_taken_as_resolved": "0.95 eV"}, "conduction offset": {"bar": "missed, with a mean error in a change of 0.70 eV, against a bar of 0.35 and 1.42 for predicting no change", "least_change_taken_as_resolved": "0.95 eV"}}}, "known_limit": "Our DFT code often warns that a k-mesh, which is shifted off Γ, lacks the crystal's symmetry. For 107 bulk crystals with that warning, the HSE06 gaps were within 0.1 eV of VASP's. Its effect on the slabs is untested.", "warnings": ["Nothing tests how far the two crystals would react in time, or whether this interface could be grown. Other faces, endings or oxygen contents can give very different values."], "caution": "Some of these results are doubtful; see the notes after them.", "substrate": {"formula": "Ge", "space_group": "Fd-3m", "lattice_lengths_A": [5.658, 5.658, 5.658], "face": "(100)", "cells_in_the_ending": 1, "outer_planes_before_relaxing": "Ge, Ge at 1.4 Å, Ge at 2.8 Å", "hse06_gap_eV": 0.67, "r2scan_rvv10_gap_without_spin_orbit_coupling_eV": 0.44, "spin_orbit_coupling_included": true, "bare_ionisation_energy_eV": 4.55, "bare_electron_affinity_eV": 3.88}, "film": {"formula": "BN", "space_group": "F-43m", "lattice_lengths_A": [3.611, 3.611, 3.611], "face": "(100)", "cells_in_the_ending": 2, "outer_planes_before_relaxing": "N, B₂ at 0.9 Å, N₂ at 1.8 Å, B₂ at 2.7 Å", "on_the_relaxed_bare_face": "each element's outermost atom lies at a depth of 0.0 Å for N and 0.9 Å for B", "note": "The lattice lengths are the unstrained crystal's, and the bare levels the strained film's.", "hse06_gap_eV": 5.79, "r2scan_rvv10_gap_without_spin_orbit_coupling_eV": 4.96, "spin_orbit_coupling_included": false, "bare_ionisation_energy_eV": 10.21, "bare_electron_affinity_eV": 4.42}, "fit": "10 cells of BN(100) on 4 of Ge(100), with [02-1] along [011], in 64.0 Å² and 232 atoms; the film is strained by −0.9% and −0.9% in the plane and +0.5% along its normal", "values": {"valence_offset_eV": -3.69, "conduction_offset_eV": 1.43, "work_of_separation_J_per_m2": 1.68, "shortest_distance_across_A": 1.9, "interface_dipole_eV": 1.97, "alignment": "straddling (type I), with the lower conduction edge in Ge and the higher valence edge in Ge"}, "standard_errors": {"work_of_separation_J_per_m2": 0.21, "valence_offset_eV": 0.84, "conduction_offset_eV": 0.84, "interface_dipole_eV": 1.17, "shortest_distance_across_A": 0.04}, "definitions": {"valence_offset_eV": "The film's valence edge less the substrate's.", "conduction_offset_eV": "The film's conduction edge less the substrate's.", "work_of_separation_J_per_m2": "The energy to part the interface into two relaxed slabs, with the film still strained.", "shortest_distance_across_A": "The shortest distance between an atom of the substrate and one of the film.", "interface_dipole_eV": "How far joining raises the film's levels against the substrate's, from where a common vacuum level puts them.", "standard_errors": "Rough allowances for tied endings, a field in a slab, charge in r²SCAN's bands or a semimetal's gap on the k-mesh. They aren't statistical, and leave out the method's own error."}, "search": ["the learned potential PET-MAD, with D3's dispersion, relaxed 32 placings of 2 pairs of endings, and has a work of separation of 1.41 J/m² for this one", "Ge ends, before relaxing and in one cell of its face, in Ge, Ge at 1.4 Å, Ge at 2.8 Å", "BN(100) is made neutral by a partly filled outer plane, and ends, before relaxing and in 2 cells of its face, in N, B₂ at 0.9 Å, N₂ at 1.8 Å, B₂ at 2.7 Å", "the far face of Ge, away from the interface, is capped with hydrogen, which the count of atoms includes"], "other_endings": ["in the same DFT with BN ending in B, N₂ at 0.9 Å, B₂ at 1.8 Å, N₂ at 2.7 Å, which ranks 0.46 J/m² behind: valence offset −2.00 eV, conduction offset +3.12 eV, dipole −0.36 eV and work of separation 1.26 J/m², with a bare ionisation energy of 6.19 eV for BN and N–Ge nearest across (its joined cell's furthest atom, of Ge, moved 0.92 Å; less sure, for next to no gap in the joined cell)", "another pair of endings ties with the first, in this ranking or in the potential's alone, so its values could have come first"], "bonding": "shortest distance across 1.90 Å (N–Ge, the film's atom first); contacts within 1.17 times their covalent radii and 0.7 Å of both atoms' shortest: N–Ge 6.2 per nm² at 1.90–2.06 Å, B–Ge 3.1 per nm² at 2.21–2.28 Å", "structure": {"cell_A": [[8.002, 0.0, 0.0], [0.0, 8.002, 0.0], [0.0, 0.0, 51.2]], "symbols": "Ge Ge Ge Ge Ge Ge Ge Ge Ge Ge Ge Ge Ge Ge Ge Ge H H Ge Ge Ge Ge Ge Ge Ge Ge Ge Ge Ge Ge Ge Ge Ge Ge H H Ge Ge Ge Ge Ge Ge Ge Ge Ge Ge Ge Ge Ge Ge Ge Ge H H Ge Ge Ge Ge Ge Ge Ge Ge Ge Ge Ge Ge Ge Ge Ge Ge H H N B B N N B B N N B B N N B B N N B B N N B B N N B B N N B B N N B B N N B B N N B B N N B B N N B B N N B B N N B B N N B B N N B B N N B B N N B B N N B B N N B B N N B B N N B B N N B B N N B B N N B B N N B B N N B B N N B B N N B B N N B B N N B B N N B B N N B B N N B B N N B B N N B B N N B B N N B B N N B B N", "substrate_atoms": 72, "positions_from_the_learned_potential_A": [[0.01, 2.01, 7.66], [0.0, 0.01, 9.04], [2.0, 0.0, 10.45], [2.0, 2.0, 11.87], [-0.0, 2.0, 13.29], [-0.0, 4.0, 14.7], [2.0, 4.0, 16.12], [2.0, 2.0, 17.53], [0.0, 2.0, 18.94], [0.0, 0.0, 20.36], [2.0, -0.0, 21.77], [2.0, 2.0, 23.19], [8.0, 2.0, 24.62], [7.91, 7.97, 26.03], [2.01, 8.0, 27.23], [1.82, 1.56, 29.11], [1.19, 2.02, 6.72], [6.81, 2.01, 6.72], [0.01, 6.01, 7.66], [0.0, 4.01, 9.04], [2.0, 4.01, 10.45], [2.0, 6.01, 11.87], [-0.0, 6.0, 13.29], [-0.0, 8.0, 14.7], [2.0, 8.0, 16.12], [2.0, 6.0, 17.53], [0.0, 6.0, 18.94], [-0.0, 4.0, 20.36], [2.0, 4.0, 21.77], [2.0, 6.0, 23.19], [8.0, 5.98, 24.61], [0.11, 4.01, 26.08], [2.05, 3.8, 27.74], [2.7, 6.08, 28.54], [1.19, 6.02, 6.72], [6.81, 6.01, 6.72], [4.01, 2.01, 7.66], [4.0, 0.01, 9.04], [6.0, 0.0, 10.45], [6.0, 2.0, 11.87], [4.0, 2.0, 13.29], [4.0, 4.0, 14.7], [6.0, 4.0, 16.12], [6.0, 2.0, 17.53], [4.0, 2.0, 18.94], [4.0, -0.0, 20.36], [6.0, -0.0, 21.77], [6.0, 2.0, 23.19], [4.0, 2.02, 24.54], [4.09, 0.1, 26.0], [5.97, 0.17, 27.64], [6.18, 2.25, 29.06], [5.2, 2.02, 6.72], [2.81, 2.01, 6.72], [4.01, 6.01, 7.66], [4.0, 4.01, 9.04], [6.0, 4.01, 10.45], [6.0, 6.01, 11.87], [4.0, 6.0, 13.29], [4.0, 8.0, 14.7], [6.0, 8.0, 16.12], [6.0, 6.0, 17.53], [4.0, 6.0, 18.94], [4.0, 4.0, 20.36], [6.0, 4.0, 21.77], [6.0, 6.0, 23.19], [4.0, 5.99, 24.66], [3.92, 3.9, 26.05], [5.99, 3.97, 27.28], [5.41, 5.95, 28.54], [5.2, 6.02, 6.72], [2.81, 6.01, 6.72], [5.61, 2.82, 44.48], [6.54, 2.51, 43.52], [7.87, 4.73, 43.52], [7.21, 3.62, 42.69], [4.81, 4.42, 42.69], [6.8, 6.4, 41.76], [6.01, 4.04, 41.76], [5.61, 2.82, 40.88], [6.41, 5.22, 40.87], [6.81, 2.42, 39.97], [7.61, 4.82, 39.97], [7.21, 3.62, 39.06], [4.81, 4.42, 39.06], [6.81, 6.42, 38.15], [6.01, 4.02, 38.15], [5.61, 2.82, 37.25], [6.41, 5.22, 37.25], [5.21, 5.62, 36.34], [7.61, 4.82, 36.34], [7.21, 3.62, 35.43], [4.81, 4.42, 35.43], [6.81, 6.42, 34.53], [6.01, 4.02, 34.53], [5.61, 2.82, 33.6], [6.42, 5.22, 33.6], [5.22, 5.65, 32.73], [7.63, 4.83, 32.72], [7.2, 3.64, 31.71], [4.84, 4.45, 31.78], [6.88, 6.66, 30.91], [6.1, 4.36, 30.91], [6.44, 5.46, 30.04], [7.21, 7.62, 44.48], [0.14, 7.31, 43.52], [1.47, 1.53, 43.52], [0.81, 0.42, 42.69], [6.41, 1.22, 42.69], [0.4, 3.2, 41.76], [7.61, 0.84, 41.76], [7.21, 7.62, 40.88], [0.01, 2.02, 40.87], [0.41, 7.22, 39.97], [1.21, 1.62, 39.97], [0.81, 0.42, 39.06], [6.41, 1.22, 39.06], [0.41, 3.22, 38.15], [7.61, 0.82, 38.15], [7.21, 7.62, 37.25], [0.01, 2.02, 37.25], [6.81, 2.42, 36.34], [1.21, 1.62, 36.34], [0.81, 0.42, 35.43], [6.41, 1.22, 35.43], [0.41, 3.22, 34.53], [7.61, 0.82, 34.53], [7.22, 7.62, 33.63], [8.0, 2.02, 33.59], [6.77, 2.39, 32.69], [1.2, 1.58, 32.71], [0.81, 0.37, 31.8], [6.39, 1.18, 31.81], [0.28, 2.89, 30.99], [7.51, 0.52, 30.93], [7.98, 1.91, 29.94], [2.41, 1.22, 44.48], [3.34, 0.91, 43.52], [4.67, 3.13, 43.52], [4.01, 2.02, 42.69], [1.61, 2.82, 42.69], [3.6, 4.8, 41.76], [2.81, 2.44, 41.76], [2.41, 1.22, 40.88], [3.21, 3.62, 40.87], [3.61, 0.82, 39.97], [4.41, 3.22, 39.97], [4.01, 2.02, 39.06], [1.61, 2.82, 39.06], [3.61, 4.82, 38.15], [2.81, 2.42, 38.15], [2.41, 1.22, 37.25], [3.21, 3.62, 37.25], [2.01, 4.02, 36.34], [4.41, 3.22, 36.34], [4.01, 2.02, 35.43], [1.61, 2.82, 35.43], [3.61, 4.82, 34.53], [2.81, 2.42, 34.53], [2.4, 1.23, 33.6], [3.21, 3.61, 33.6], [1.98, 3.99, 32.73], [4.42, 3.19, 32.69], [4.0, 2.02, 31.74], [1.57, 2.81, 31.75], [3.54, 4.55, 31.03], [2.85, 2.54, 30.82], [3.28, 3.68, 30.0], [4.01, 6.02, 44.48], [4.94, 5.71, 43.52], [6.27, 7.93, 43.52], [5.61, 6.82, 42.69], [3.21, 7.62, 42.69], [5.2, 1.6, 41.76], [4.41, 7.24, 41.76], [4.01, 6.02, 40.88], [4.81, 0.42, 40.87], [5.21, 5.62, 39.97], [6.01, 0.02, 39.97], [5.61, 6.82, 39.06], [3.21, 7.62, 39.06], [5.21, 1.62, 38.15], [4.41, 7.22, 38.15], [4.01, 6.02, 37.25], [4.81, 0.42, 37.25], [3.61, 0.82, 36.34], [6.01, 0.02, 36.34], [5.61, 6.82, 35.43], [3.21, 7.62, 35.43], [5.21, 1.62, 34.53], [4.41, 7.22, 34.53], [4.02, 6.02, 33.63], [4.79, 0.43, 33.63], [3.59, 0.85, 32.71], [6.0, 0.03, 32.77], [5.6, 6.86, 31.86], [3.21, 7.61, 31.83], [5.16, 1.45, 30.83], [4.49, 7.47, 31.05], [4.67, 0.32, 30.0], [0.81, 4.42, 44.48], [1.74, 4.11, 43.52], [3.07, 6.33, 43.52], [2.41, 5.22, 42.69], [0.01, 6.02, 42.69], [2.0, 0.0, 41.76], [1.21, 5.64, 41.76], [0.81, 4.42, 40.88], [1.61, 6.82, 40.87], [2.01, 4.02, 39.97], [2.81, 6.42, 39.97], [2.41, 5.22, 39.06], [0.01, 6.02, 39.06], [2.01, 0.02, 38.15], [1.21, 5.62, 38.15], [0.81, 4.42, 37.25], [1.61, 6.82, 37.25], [0.41, 7.22, 36.34], [2.81, 6.42, 36.34], [2.41, 5.22, 35.43], [0.01, 6.02, 35.43], [2.01, 0.02, 34.53], [1.21, 5.62, 34.53], [0.8, 4.41, 33.61], [1.62, 6.82, 33.64], [0.42, 7.22, 32.77], [2.83, 6.42, 32.76], [2.41, 5.19, 31.83], [0.04, 6.03, 31.83], [1.98, 7.87, 30.93], [1.31, 5.85, 31.08], [1.66, 6.72, 30.03]], "relaxed_positions_A": [[0.01, 2.01, 7.66], [0.0, 0.01, 9.04], [2.0, 0.0, 10.45], [2.0, 2.0, 11.87], [0.0, 2.0, 13.29], [0.0, 4.0, 14.7], [2.0, 4.0, 16.12], [2.0, 2.0, 17.53], [0.0, 2.0, 18.94], [0.0, 0.0, 20.36], [2.0, 0.0, 21.77], [2.0, 2.0, 23.19], [8.01, 2.01, 24.63], [7.92, 7.99, 26.04], [2.01, 7.99, 27.29], [1.79, 1.68, 29.05], [1.19, 2.02, 6.72], [6.81, 2.01, 6.72], [0.01, 6.01, 7.66], [0.0, 4.01, 9.04], [2.0, 4.01, 10.45], [2.0, 6.01, 11.87], [0.0, 6.0, 13.29], [0.0, 8.0, 14.7], [2.0, 8.0, 16.12], [2.0, 6.0, 17.53], [0.0, 6.0, 18.94], [0.0, 4.0, 20.36], [2.0, 4.0, 21.77], [2.0, 6.0, 23.19], [8.0, 6.0, 24.61], [0.08, 4.02, 26.06], [1.99, 3.86, 27.67], [2.72, 6.08, 28.61], [1.19, 6.02, 6.72], [6.81, 6.01, 6.72], [4.01, 2.01, 7.66], [4.0, 0.01, 9.04], [6.0, 0.0, 10.45], [6.0, 2.0, 11.87], [4.0, 2.0, 13.29], [4.0, 4.0, 14.7], [6.0, 4.0, 16.12], [6.0, 2.0, 17.53], [4.0, 2.0, 18.94], [4.0, 0.0, 20.36], [6.0, 0.0, 21.77], [6.0, 2.0, 23.19], [4.0, 2.01, 24.54], [4.09, 0.12, 26.02], [6.01, 0.16, 27.64], [6.16, 2.25, 29.07], [5.2, 2.02, 6.72], [2.81, 2.01, 6.72], [4.01, 6.01, 7.66], [4.0, 4.01, 9.04], [6.0, 4.01, 10.45], [6.0, 6.01, 11.87], [4.0, 6.0, 13.29], [4.0, 8.0, 14.7], [6.0, 8.0, 16.12], [6.0, 6.0, 17.53], [4.0, 6.0, 18.94], [4.0, 4.0, 20.36], [6.0, 4.0, 21.77], [6.0, 6.0, 23.19], [4.0, 6.0, 24.68], [3.9, 3.89, 26.04], [5.98, 3.99, 27.31], [5.41, 5.96, 28.59], [5.2, 6.02, 6.72], [2.81, 6.01, 6.72], [5.61, 2.83, 44.56], [6.55, 2.51, 43.6], [7.87, 4.74, 43.6], [7.21, 3.62, 42.77], [4.81, 4.42, 42.77], [6.81, 6.41, 41.84], [6.02, 4.04, 41.84], [5.61, 2.82, 40.95], [6.41, 5.22, 40.95], [6.81, 2.42, 40.04], [7.61, 4.82, 40.04], [7.21, 3.62, 39.14], [4.81, 4.42, 39.14], [6.81, 6.43, 38.23], [6.01, 4.02, 38.23], [5.61, 2.82, 37.32], [6.41, 5.23, 37.32], [5.21, 5.63, 36.41], [7.61, 4.82, 36.41], [7.21, 3.62, 35.51], [4.81, 4.42, 35.51], [6.81, 6.43, 34.6], [6.01, 4.02, 34.6], [5.61, 2.83, 33.68], [6.42, 5.22, 33.68], [5.22, 5.66, 32.79], [7.63, 4.83, 32.77], [7.21, 3.64, 31.79], [4.84, 4.46, 31.84], [6.89, 6.67, 30.97], [6.1, 4.35, 30.96], [6.45, 5.45, 30.1], [7.21, 7.63, 44.56], [0.15, 7.31, 43.6], [1.47, 1.54, 43.6], [0.81, 0.42, 42.77], [6.41, 1.22, 42.77], [0.4, 3.21, 41.84], [7.62, 0.84, 41.84], [7.21, 7.63, 40.95], [0.01, 2.02, 40.95], [0.41, 7.23, 40.04], [1.21, 1.62, 40.04], [0.81, 0.42, 39.14], [6.41, 1.22, 39.14], [0.41, 3.22, 38.23], [7.61, 0.82, 38.23], [7.21, 7.63, 37.32], [0.01, 2.02, 37.32], [6.81, 2.42, 36.41], [1.21, 1.62, 36.41], [0.81, 0.42, 35.51], [6.41, 1.22, 35.51], [0.41, 3.22, 34.6], [7.61, 0.82, 34.6], [7.22, 7.63, 33.71], [8.0, 2.02, 33.68], [6.77, 2.4, 32.76], [1.2, 1.59, 32.78], [0.82, 0.38, 31.89], [6.4, 1.2, 31.89], [0.27, 2.88, 31.05], [7.53, 0.56, 30.98], [7.97, 1.91, 30.0], [2.41, 1.23, 44.56], [3.35, 0.91, 43.6], [4.67, 3.14, 43.6], [4.01, 2.02, 42.77], [1.61, 2.82, 42.77], [3.6, 4.81, 41.84], [2.82, 2.44, 41.84], [2.41, 1.22, 40.95], [3.21, 3.62, 40.95], [3.61, 0.82, 40.04], [4.41, 3.22, 40.04], [4.01, 2.02, 39.14], [1.61, 2.82, 39.14], [3.61, 4.82, 38.23], [2.81, 2.42, 38.23], [2.41, 1.22, 37.32], [3.21, 3.62, 37.32], [2.01, 4.02, 36.41], [4.41, 3.22, 36.41], [4.01, 2.02, 35.51], [1.61, 2.82, 35.51], [3.61, 4.82, 34.6], [2.81, 2.42, 34.6], [2.4, 1.23, 33.69], [3.2, 3.62, 33.68], [1.97, 4.0, 32.79], [4.42, 3.2, 32.75], [4.0, 2.02, 31.83], [1.55, 2.8, 31.84], [3.54, 4.58, 31.07], [2.83, 2.53, 30.9], [3.23, 3.68, 30.12], [4.01, 6.03, 44.56], [4.95, 5.71, 43.6], [6.27, 7.94, 43.6], [5.61, 6.83, 42.77], [3.21, 7.62, 42.77], [5.21, 1.61, 41.84], [4.42, 7.24, 41.84], [4.01, 6.02, 40.95], [4.81, 0.42, 40.95], [5.21, 5.63, 40.04], [6.01, 0.02, 40.04], [5.61, 6.83, 39.14], [3.21, 7.63, 39.14], [5.21, 1.62, 38.23], [4.41, 7.23, 38.23], [4.01, 6.03, 37.32], [4.81, 0.42, 37.32], [3.61, 0.82, 36.41], [6.01, 0.02, 36.41], [5.61, 6.83, 35.51], [3.21, 7.63, 35.51], [5.21, 1.62, 34.6], [4.41, 7.23, 34.6], [4.02, 6.02, 33.71], [4.8, 0.44, 33.72], [3.61, 0.86, 32.79], [6.0, 0.05, 32.82], [5.62, 6.86, 31.94], [3.2, 7.62, 31.92], [5.16, 1.46, 30.88], [4.49, 7.47, 31.12], [4.69, 0.32, 30.09], [0.81, 4.43, 44.56], [1.75, 4.11, 43.6], [3.07, 6.34, 43.6], [2.41, 5.22, 42.77], [0.01, 6.02, 42.77], [2.0, 0.01, 41.84], [1.22, 5.64, 41.84], [0.81, 4.42, 40.95], [1.61, 6.82, 40.95], [2.01, 4.02, 40.04], [2.81, 6.43, 40.04], [2.41, 5.23, 39.14], [0.01, 6.03, 39.14], [2.01, 0.02, 38.23], [1.21, 5.63, 38.23], [0.81, 4.42, 37.32], [1.61, 6.83, 37.32], [0.41, 7.23, 36.41], [2.81, 6.43, 36.41], [2.41, 5.23, 35.51], [0.01, 6.03, 35.51], [2.01, 0.02, 34.6], [1.21, 5.63, 34.6], [0.8, 4.42, 33.69], [1.62, 6.82, 33.72], [0.42, 7.22, 32.83], [2.82, 6.42, 32.83], [2.4, 5.21, 31.91], [0.04, 6.04, 31.91], [1.99, 7.88, 31.01], [1.3, 5.86, 31.13], [1.67, 6.75, 30.11]], "largest_force_eV_per_A": 0.234}, "notes_on_the_results": {"warnings": ["Alone, the slab of BN has states deep in its gap, as a face that isn't fully reconstructed does. Its bare levels, the dipole and the work may therefore be far from a real surface's, and so may the line-up where the crystals hardly bond."]}, "run_times": ["structure search with the learned potential PET-MAD and D3 (232 atoms): 998 s on 16 vCPUs (AMD EPYC).", "r²SCAN+rVV10 potentials and edges of a bulk crystal in our DFT code, 2 runs (2 atoms): 3 to 5 s each on 16 vCPUs (AMD EPYC).", "HSE06 band edges of a bulk crystal in our DFT code, 2 runs (2 atoms): 4 to 6 s each on 16 vCPUs (AMD EPYC).", "r²SCAN+rVV10 relaxation of a slab in our DFT code, 6 runs (72 to 232 atoms): 55 to 1,768 s each on 16 vCPUs (AMD EPYC, Intel Xeon).", "r²SCAN+rVV10 single point of a slab in our DFT code, 5 runs (72 to 232 atoms): 54 to 364 s each on 16 vCPUs (AMD EPYC)."]}